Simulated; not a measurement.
{"formula": "Ba2PtP2", "space_group": "C2/m", "property": "plasma frequency and Fermi velocity", "method": {"name": "r²SCAN+rVV10", "program": "The DFT code and BoltzTraP2 26.3.1", "known_error": "In our tests on 28 metals, its plasma frequencies missed the measured ones by 13% in the median and were mostly too high, most of all in the magnets Fe and FeSn, at 1.7 and 2.6 times the measured."}, "notes": ["BoltzTraP2 interpolated the bands from 614 irreducible k-points. The sums over the Fermi surface are at 300 K, without spin–orbit coupling. The plasma frequency is Drude's, unscreened. All electrons are taken to have one mean free path λ, which isn't calculated. Correlations that make electrons heavier are left out."], "values": {"plasma_frequency_eV": 2.31, "rms_fermi_velocity_1e5_m_per_s": 3.53, "resistivity_times_mean_free_path_1e-16_ohm_m2": 38.1, "lowest_plasma_frequency_eV": 0.87, "highest_plasma_frequency_eV": 3.71, "resistivity_times_mean_free_path_along_best_axis_1e-16_ohm_m2": 16.4, "resistivity_times_mean_free_path_along_worst_axis_1e-16_ohm_m2": 198}, "structure": {"cell": {"a": 11.889, "b": 4.148, "c": 11.209, "beta": 107.36}, "sites": [["Ba", "4i", 0.0868, 0, 0.403], ["Ba", "4i", 0.2971, 0, 0.859], ["Pt", "4i", 0.4327, 0, 0.1726], ["P", "4i", 0.0319, 0, 0.9131], ["P", "4i", 0.3535, 0, 0.3471]], "relaxed_in": "r²SCAN+rVV10", "starting_structure": "a guess, made by putting other elements into a known structure and scaling its cell"}, "ground_state": {"method": "r²SCAN+rVV10", "program": "dft", "energy_above_hull_meV_per_atom": 77, "magnetic_order": "none"}, "notes_on_the_results": {"notes": ["The plasma frequency is 3.71 eV along b, 1.22 at 18° from a and 0.87 at 18° from the normal to the ab plane, with a root mean square of 2.31. On their own k-mesh, these sums have 0.43 states per eV and atom at the Fermi level.", "The resistivity times λ is 16.4 × 10⁻¹⁶ Ω m² along b, 79.0 at 5° from a and 198 at 5° from the normal to the ab plane, with a harmonic mean of 38.1."]}, "run_times": {"this_property": ["r²SCAN+rVV10 single point with band energies, 5 runs (10 atoms, 180 k-points): from 13 s (bands at 238 k-points) to 32 s (bands at 614 k-points) on 16 vCPUs (AMD EPYC), summing to 1.8 min.", "BoltzTraP2, band interpolation and Boltzmann transport, 3 runs (10 atoms, 4 bands): from 3 s (238 irreducible k-points) to 4 s (614 irreducible k-points) on 4 vCPUs (AMD EPYC), summing to 11 s.", "Together these used 29 vCPU-minutes."]}}